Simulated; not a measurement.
{"property": "local vibrational modes of a defect", "host": "zinc-blende GaP", "formula": "GaP", "defect": "Mg on a site of Ga paired with O on a site of P", "symbol": "Mg_Ga–O_P", "charge": "0", "space_group_of_the_host": "F-43m", "series": ["Local modes of O on a site of P paired with another defect, in zinc-blende GaP", "Local modes of Mg_Ga–O_P in zinc-blende GaP, by charge", "Local modes of Mg_Ga–O_P(0) across hosts"], "method": "Every value is calculated by DFT, and not measured, in the plane-wave PAW program VASP 6.6.1, and is in the meta-GGA r²SCAN unless it's under another method's name. The cell has 64 sites, on the lattice of r²SCAN in our DFT code, with a shifted 2×2×2 k-mesh, a cutoff of 500 eV and the PAW files Ga_d_GW, Mg, O_GW_new and P_GW. Each run began with a rough one in PBEsol. The form and spin that it starts from were the lowest at this charge in HSE06, in a search of many sites, shapes and spins in our DFT code, on an earlier build, in which this charge is stable for some Fermi levels. That leaves out states whose carrier spreads into the host's bands. Such a search misses a lower form in about 4% of cases. r²SCAN relaxed that start, and moved each light atom (O#2 and Mg#1) by ±0.02 Å along three axes. The other force constants began as the perfect supercell's in r²SCAN, with guessed springs for new bonds. Those that a local mode needs were then calculated, by further moves along it, until at least 95% of it lay along calculated moves. That analysis is by our own code. To compare methods, r²SCAN, the screened hybrid HSE06 and the GGAs PBEsol and RPBE were each set to relax the defect in a cell of 64 sites with one k-point, and to move it there along the highest of those modes, up to three (only the highest of a degenerate set), allowing for a small change in their shape. All keep that one lattice. Each method's own would change its values. There is no dispersion term, spin–orbit coupling, temperature or zero-point expansion of the lattice.", "lab_check": "For modes of heavier atoms, r²SCAN passed a check against 45 measured lines in semiconductors, with none in an oxide. It found no mode for one. Its harmonic values of the rest were 2.0% off on average and 9% at worst, and its changes between defects in one host were 8% off, with the right sign in 269 of the 270 that were over 3%. HSE06 was about 2% off, and PBEsol and RPBE 3 to 4% too low. Over both H and heavier atoms, 45 isotope shifts were 4.6% off. Most of the measured lines were read in abstracts, reviews and tables, and no mode in a gap of the host's bands was among them.", "known_error": "No larger cell was tried in this host. In silicon, a cell of this size with this k-mesh mostly gave wavenumbers up to 3% lower than one of 216 sites, and another structure for H beside Pt or Ag. Harder PAW files at 950 eV changed 115 defects' modes by 0.5% on average and 7% at most. Moving every atom changed three defects' by at most 0.2%. A mode near a band's edge can count as local in one cell and not in another, and one can be missed if it's weakly localised, above all in a gap, or if it lies mostly on a displaced neighbour. Under 1,000 cm⁻¹ HSE06's values, which come from its forces, are now and then rough. ", "definitions": "A local mode here lies outside the perfect crystal's phonon bands (over 1% above their top, or in a gap and 2.5% clear of them), and has at least 30% of its kinetic energy on the light atoms and their neighbours. The defect's other atoms may have modes of their own, which are given apart, and only where they were calculated and lie over 2% above the bands. The point group is that of the atoms within about 3 Å of the defect, to 0.05 Å. Modes that it makes degenerate are given as one, at their mean, since the cell's shape and its k-points can split them, and can lower the point group too. Wavenumbers are harmonic unless they're called anharmonic, and are for each element's commonest isotope. Whether a mode shows in infrared absorption or Raman scattering isn't calculated. A light atom's force constants and own wavenumbers are with every other atom held, along its three principal axes, and aren't lines of a spectrum. Its quartiles are those of the wavenumbers among which its kinetic energy along that axis is shared once all atoms move. Inside the host's bands these are rough, since they rest mostly on the perfect crystal's force constants, and are no sharp lines. A small v is a vacancy.", "notes": ["A light atom's bond is 0.9% off that of the search, whose cell had 216 sites, so this cell may be too small for it."], "structure_in_r²SCAN": {"shape": "One Mg lies 0.45 Å from a 4-fold site of Ga, with 1 O at 2.09 Å and 3 P at 2.53 Å. One O lies on a 4-fold site of P, with 1 Mg at 2.09 Å and 3 Ga at 2.15 Å. Those two atoms are 2.09 Å apart.", "point_group": "C3v", "atoms_Å": {"Mg#1": "0.000 0.000 0.000", "O#2": "-1.208 -1.208 1.208", "Ga#3": "0.136 -2.397 2.398", "Ga#4": "-2.397 0.137 2.398", "Ga#5": "-2.397 -2.398 -0.137", "P#6": "1.605 1.604 1.109", "P#7": "-1.108 1.605 -1.605", "P#8": "1.605 -1.109 -1.604"}, "largest_force_left_eV/Å": 0.008}, "electrons_in_r²SCAN": {"net_spin_μB": 0, "least_gap_within_one_spin_at_the_k_point_eV": 1.46, "energies_of_other_net_spins_above_it_unrelaxed_with_64_sites_and_one_k_point_eV": {"2 μB": 1.67}}, "top_of_the_host's_phonon_bands_in_r²SCAN": "398 cm⁻¹, from the force constants of a perfect cell of 216 sites. Those lack the long-range field of the longest longitudinal optical waves, which may lie higher, or in a gap. Without that field a gap among the optical bands can also close, and a mode in it then isn't listed.", "local_modes": [{"r²SCAN_wavenumber_cm⁻¹": 409, "degeneracy": 1, "lies": "3% above the host's phonon bands, but so near them that the longest longitudinal optical waves, which the cell lacks, may reach it", "motion": "It's shared by Mg#1 and O#2.", "shares_of_its_kinetic_energy": {"O#2": 0.53, "Mg#1": 0.18}, "moves_for_a_longest_of_1": {"Mg#1": "0.27 0.27 -0.27", "O#2": "-0.58 -0.58 0.58", "Ga#3": "0.06 0.01 -0.01", "Ga#4": "0.01 0.06 -0.01", "Ga#5": "0.01 0.01 -0.06", "P#6": "-0.07 -0.07 -0.05", "P#7": "0.05 -0.07 0.07", "P#8": "-0.07 0.05 0.07"}, "changes_of_bonds_with_those_moves": {"Mg#1–O#2": 1.47, "O#2–Ga#3": -0.26, "O#2–Ga#4": -0.26, "O#2–Ga#5": -0.26, "Mg#1–P#8": -0.34, "Mg#1–P#7": -0.34, "Mg#1–P#6": -0.34}, "direction_of_O#2's_move": "0° from a ⟨111⟩ direction", "isotopes_in_r²SCAN": [{"change": "¹⁸O in place of ¹⁶O at O#2", "no_value": "It then mixes with other modes, or no longer counts as local."}, {"change": "²⁶Mg in place of ²⁴Mg at Mg#1", "wavenumber_cm⁻¹": 407, "shift_cm⁻¹": -2.5}], "by_method_with_64_sites_and_one_k_point_cm⁻¹": {"r²SCAN": 410, "HSE06": 406, "PBEsol": 406, "RPBE": 423}, "methods'_range_as_%_of_their_mean": 4.1}, {"r²SCAN_wavenumber_cm⁻¹": 281, "degeneracy": 2, "split_in_this_cell_into_cm⁻¹": [281, 281], "lies": "in the gap between the host's phonon bands, from 255 to 329 cm⁻¹", "shares_of_its_kinetic_energy": {"O#2": 0.59, "Mg#1": 0.02}, "isotopes_in_r²SCAN": [{"change": "¹⁸O in place of ¹⁶O at O#2", "wavenumber_cm⁻¹": 271, "shift_cm⁻¹": -9.3}, {"change": "²⁶Mg in place of ²⁴Mg at Mg#1", "wavenumber_cm⁻¹": 281, "shift_cm⁻¹": -0.2}], "by_method_with_64_sites_and_one_k_point_cm⁻¹": {"r²SCAN": 281, "HSE06": 287, "PBEsol": 271, "RPBE": 280}, "methods'_range_as_%_of_their_mean": 5.6}], "light_atoms_in_r²SCAN": [{"atom": "O#2", "neighbours_Å": {"Mg#1": 2.092, "Ga#3": 2.153, "Ga#4": 2.153, "Ga#5": 2.154}, "principal_axes": [{"axis": "-0.58 -0.58 0.58", "force_constant_eV/Å²": 8.02, "own_wavenumber_cm⁻¹": 369, "quartiles_cm⁻¹": [340, 410, 410]}, {"axis": "-0.81 0.46 -0.36", "force_constant_eV/Å²": 4.85, "own_wavenumber_cm⁻¹": 287, "quartiles_cm⁻¹": [280, 280, 280]}, {"axis": "0.06 0.68 0.73", "force_constant_eV/Å²": 4.83, "own_wavenumber_cm⁻¹": 287, "quartiles_cm⁻¹": [280, 280, 280]}]}, {"atom": "Mg#1", "neighbours_Å": {"O#2": 2.092, "P#8": 2.526, "P#7": 2.526, "P#6": 2.526}, "principal_axes": [{"axis": "-0.58 -0.57 0.58", "force_constant_eV/Å²": 7.48, "own_wavenumber_cm⁻¹": 291, "quartiles_cm⁻¹": [210, 260, 360]}, {"axis": "-0.32 0.81 0.48", "force_constant_eV/Å²": 6.69, "own_wavenumber_cm⁻¹": 275, "quartiles_cm⁻¹": [170, 260, 360]}, {"axis": "-0.75 0.09 -0.66", "force_constant_eV/Å²": 6.68, "own_wavenumber_cm⁻¹": 275, "quartiles_cm⁻¹": [170, 260, 360]}]}], "bonds_by_method_with_64_sites_and_one_k_point_Å": {"Mg#1–O#2": {"r²SCAN": 2.09, "HSE06": 2.099, "PBEsol": 2.091, "RPBE": 2.08}}, "host_crystal": {"primitive_cell_Å": ["2.7260 -2.7260 0.0000", "-2.7260 0.0000 -2.7260", "2.7260 2.7260 0.0000"], "supercell_matrices": {"64 sites": [[-2, -4, -2], [-2, 0, 2], [-2, 0, -2]]}}, "run_times": ["r²SCAN relaxation, force constants and local modes, in VASP, in the small cell, on a 2×2×2 k-mesh (64 atoms): 5,534 s on 32 vCPUs (AMD EPYC).", "r²SCAN relaxation and displacements, in VASP, in the small cell (64 atoms): 1,015 s on 16 vCPUs (AMD EPYC).", "HSE06 relaxation and displacements, in VASP, in the small cell (64 atoms): 1,687 s on 32 vCPUs (AMD EPYC).", "PBEsol relaxation and displacements, in VASP, in the small cell (64 atoms): 271 s on 16 vCPUs (AMD EPYC).", "RPBE relaxation and displacements, in VASP, in the small cell (64 atoms): 464 s on 16 vCPUs (AMD EPYC).", "r²SCAN single point at another spin, in VASP, in the small cell (64 atoms): 217 s on 16 vCPUs (Intel Xeon)."]}